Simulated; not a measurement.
{"formula": "Sr2In7Ge", "space_group": "P-4m2", "property": "orbital make-up of the electronic states", "method": {"name": "r²SCAN, with Löwdin's projections of the states", "program": "our DFT code", "known_error": "In our tests on 61 crystals, our DFT code and VASP agreed within 0.05 eV on a centre and 1 point on a share nine times in ten, but another choice of orbitals often changes a share by 10 to 60% of itself, and typically moves a centre by 0.1 eV, or by 0.3 for an early metal's d and 0.7 for a metal's p."}, "notes": ["Our DFT code projects the states on free atoms' orbitals, made orthogonal by Löwdin's method, and our own script averages over energy, so counts and shares are approximate.", "A shell's centre is the mean energy of the middle 80% of its filled states, over all its element's atoms, and its marks are the means around their 10% and 90% points. Its count includes its share of the bonds, so a formally empty shell has one too.", "Energies are from the Fermi level, and states are counted down to −17 eV. A shell may have gaps between its marks, so its centre is a mean and needn't be a level. Weight in a distant band can pull a mark far out, and the centre too.", "Densities of states are of both spins, and are converged to about 5%, except beside narrow peaks and in dips. Those at the Fermi level are averaged over about 0.1 eV, so beside a steep edge they take in its tail.", "The rest of the states lies in shells that aren't named, such as most elements' outer s, or in no orbital, as between the atoms. Most metals' empty p shells aren't projected on, so their neighbours' counts and shares take in part of that weight.", "The empty d shell of Sr is projected on for the shares, and not for the counts.", "The d shell of Sr is wide enough to take in part of the neighbours' states, so its weight at the Fermi level can be too high.", "These states are calculated without spin–orbit coupling, which would split In 5p."], "values": {"filled_shells": {"In 5s": {"electrons_per_atom": 1.1, "centre_eV": -5.93, "lower_mark_eV": -9.0, "upper_mark_eV": -2.1}, "In 5p": {"electrons_per_atom": 2.3, "centre_eV": -3.12, "lower_mark_eV": -7.6, "upper_mark_eV": -0.7}, "Ge 4s": {"electrons_per_atom": 1.6, "centre_eV": -7.95, "lower_mark_eV": -10.2, "upper_mark_eV": -2.3}, "Ge 4p": {"electrons_per_atom": 2.8, "centre_eV": -2.93, "lower_mark_eV": -6.9, "upper_mark_eV": -0.8}}, "states_at_the_fermi_level_per_eV_per_atom": 0.21, "mean_states_per_eV_per_atom_in_ranges_from_the_fermi_level": {"−1.5 to 0 eV": 0.36, "−0.3 to 0 eV": 0.32, "0 to 0.3 eV": 0.24, "0 to 1.5 eV": 0.46}, "shares_at_the_fermi_level_percent": {"In 5p": 54, "Sr 4d": 13, "In 5s": 12, "Ge 4p": 12, "Ge 4s": 4, "the rest": 5}, "states_at_the_fermi_level_per_eV_per_atom_of_its_element": {"Sr 4d": 0.13, "In 5s": 0.036, "In 5p": 0.16, "Ge 4s": 0.088, "Ge 4p": 0.24}}, "structure": {"cell": {"a": 4.944, "c": 11.727}, "sites": [["Sr", "2g", 0, 0.5, 0.261], ["In", "1a", 0, 0, 0], ["In", "1b", 0.5, 0.5, 0], ["In", "1c", 0.5, 0.5, 0.5], ["In", "2g", 0, 0.5, 0.6244], ["In", "2g", 0, 0.5, 0.8624], ["Ge", "1d", 0, 0, 0.5]], "relaxed_in": "r²SCAN", "starting_structure": "a guess, made by putting other elements into a known structure and scaling its cell"}, "ground_state": {"method": "r²SCAN", "program": "our DFT code", "energy_above_hull_meV_per_atom": 48, "magnetic_order": "none"}, "notes_on_the_results": {"notes": ["Within 1.5 eV of the Fermi level the density of states, per eV and atom and averaged over about 0.1 eV, is highest (0.67) at +1.25 eV. Within 1.5 eV of the Fermi level it is lowest (0.21) at the Fermi level."]}, "run_times": {"this_property": ["Our DFT code, r²SCAN single point with density of states, 2 runs (10 atoms, 147 k-points, 1,014-point k-mesh for the density of states): 31 to 32 s each on 16 vCPUs (AMD EPYC).", "Of these, the runs added for the analysis of the shells (methods run: r²SCAN) used 8.3 vCPU-minutes.", "Of these, the runs added for the analysis of the Fermi level (methods run: r²SCAN) used 8.5 vCPU-minutes.", "A calculation may also rest on runs that weren't added for it."]}}